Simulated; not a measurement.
{"material": "Pca2₁ Bi₂MoO₆(100) on Fd-3m Si(100)", "family": "junctions of semiconductors and insulators", "design": {"substrate": "Si", "film": "Bi2MoO6", "fit": 1}, "method": "One abrupt interface between two stoichiometric slabs in vacuum, at 0 K, with the film strained to the substrate. Indices are on the axes of each space group's standard setting. Each crystal was relaxed beforehand in r²SCAN+rVV10 in VASP. The learned potential PET-MAD ranked its faces and endings, and with D3 chose the arrangement, and but for magnetic metals and some other magnets set the film's thinning and inner displacements and each slab's far face, which DFT holds as they are. r²SCAN+rVV10 in our DFT code (PAW, 480 eV, dipole correction) relaxed up to 6 Å on each side of the interface, and the same atoms of each slab alone, for up to three pairs of endings. The values are those of the pair with the highest work of separation less the cost of its two cuts, which is the potential's less what the bare slabs gain in DFT. Band edges are those of the unstrained bulk crystals in HSE06, plus any spin–orbit shift from r²SCAN in VASP, lined up by the atoms' potentials in each slab's middle, and followed to the interface along any field there.", "check_against_measurements": {"summary": "The valence offsets were compared with published measurements on 103 pairs, whatever face was measured, and the conduction offsets on 40, many of them derived from measured gaps. They were 0.91 and 0.93 eV off (root mean square). Half of the valence offsets were within 0.38 eV, but 19 missed by over 1 eV, and the worst by 3.9 eV. Sorted afterwards, those with a face that is said to be made neutral by a partly filled plane, or with a warning of a field, did no better than predicting no change, and those with a gap of over 6 eV were about 1.2 eV off. The work and the dipole are unchecked. About a fifth of the library was added after this comparison: most of its magnets, ordered alloys and semimetals, every crystal of over 24 atoms, and those with Pr, Nd or a noble gas.", "properties": {"valence offset": {"bar": "missed, with a mean error in a change of 0.92 eV, against a bar of 0.35 and 1.76 for predicting no change", "least_change_taken_as_resolved": "0.95 eV"}, "conduction offset": {"bar": "missed, with a mean error in a change of 0.70 eV, against a bar of 0.35 and 1.42 for predicting no change", "least_change_taken_as_resolved": "0.95 eV"}}}, "known_limit": "Our DFT code often warns that a k-mesh, which is shifted off Γ, lacks the crystal's symmetry. For 107 bulk crystals with that warning, the HSE06 gaps were within 0.1 eV of VASP's. Its effect on the slabs is untested.", "warnings": ["Only those faces of Bi₂MoO₆ that have small cells were tried, so it may have one of lower energy.", "Nothing tests how far the two crystals would react in time, or whether this interface could be grown. Other faces, endings or oxygen contents can give very different values."], "caution": "Some of these results are doubtful; see the notes after them.", "substrate": {"formula": "Si", "space_group": "Fd-3m", "lattice_lengths_A": [5.431, 5.431, 5.431], "face": "(100)", "cells_in_the_ending": 1, "outer_planes_before_relaxing": "Si, Si at 1.4 Å, Si at 2.7 Å", "hse06_gap_eV": 1.12, "r2scan_rvv10_gap_without_spin_orbit_coupling_eV": 0.72, "spin_orbit_coupling_included": false, "bare_ionisation_energy_eV": 5.27, "bare_electron_affinity_eV": 4.15}, "film": {"formula": "Bi2MoO6", "space_group": "Pca2_1", "lattice_lengths_A": [5.474, 16.184, 5.473], "face": "(100)", "cells_in_the_ending": 1, "outer_planes_before_relaxing": "O₃, O at 0.6 Å, Bi₂O₂ at 1.4 Å, Bi₂Mo₂ at 1.7 Å (the cut goes through a plane of O₆, and leaves it partly filled, with O₃)", "on_the_relaxed_bare_face": "each element's outermost atom lies at a depth of 0.0 Å for O, 1.1 Å for Mo and 1.2 Å for Bi", "note": "The lattice lengths are the unstrained crystal's, and the bare levels the strained film's.", "hse06_gap_eV": 3.05, "r2scan_rvv10_gap_without_spin_orbit_coupling_eV": 2.25, "spin_orbit_coupling_included": true, "bare_ionisation_energy_eV": 8.04, "bare_electron_affinity_eV": 5.0}, "fit": "1 cell of Bi₂MoO₆(100) on 6 of Si(100), with [001] along [001], in 88.5 Å² and 240 atoms; the film is strained by +0.7% and −0.8% in the plane and +0.3% along its normal", "values": {"valence_offset_eV": -2.01, "conduction_offset_eV": -0.08, "work_of_separation_J_per_m2": 2.23, "shortest_distance_across_A": 1.63, "interface_dipole_eV": 0.76, "alignment": "between types I and II, as the two conduction edges are nearly level"}, "standard_errors": {}, "definitions": {"valence_offset_eV": "The film's valence edge less the substrate's.", "conduction_offset_eV": "The film's conduction edge less the substrate's.", "work_of_separation_J_per_m2": "The energy to part the interface into two relaxed slabs, with the film still strained.", "shortest_distance_across_A": "The shortest distance between an atom of the substrate and one of the film.", "interface_dipole_eV": "How far joining raises the film's levels against the substrate's, from where a common vacuum level puts them."}, "search": ["the learned potential PET-MAD, with D3's dispersion, relaxed 48 placings of 3 pairs of endings, and has a work of separation of 2.38 J/m² for this one", "Si ends, before relaxing and in one cell of its face, in Si, Si at 1.4 Å, Si at 2.7 Å", "Bi₂MoO₆ ends, before relaxing and in one cell of its face, in O₃, O at 0.6 Å, Bi₂O₂ at 1.4 Å, Bi₂Mo₂ at 1.7 Å (the cut goes through a plane of O₆, and leaves it partly filled, with O₃)", "the far face of Si, away from the interface, is capped with hydrogen, which the count of atoms includes"], "other_endings": ["in the same DFT with Bi₂MoO₆ ending in another arrangement of the same planes, which ranks 0.19 J/m² behind: valence offset −2.22 eV, conduction offset −0.29 eV, dipole +0.58 eV and work of separation 2.04 J/m², with a bare ionisation energy of 8.07 eV for Bi₂MoO₆ and O–Si nearest across (its joined cell's furthest atom, of O, moved 1.54 Å; less sure, for next to no gap in the joined cell, states deep in a bare slab's gap, a rearranged joined cell, a rearranged bare slab and the start of a reaction or of mixing)", "in the same DFT with Bi₂MoO₆ ending in O, BiO at 0.8 Å, BiMoO at 1.2 Å, O₅ at 2.4 Å (the cut goes through a plane of O₄, and leaves it partly filled, with O), which ranks 1.20 J/m² behind: valence offset −2.09 eV, conduction offset −0.16 eV, dipole −0.53 eV and work of separation 0.94 J/m², with a bare ionisation energy of 6.83 eV for Bi₂MoO₆ and O–Si nearest across (its joined cell's furthest atom, of Si, moved 1.10 Å; less sure, for next to no gap in the joined cell, states deep in a bare slab's gap and the start of a reaction or of mixing)"], "bonding": "shortest distance across 1.63 Å (O–Si, the film's atom first); contacts within 1.17 times their covalent radii and 0.7 Å of both atoms' shortest: O–Si 9.0 per nm² at 1.63–1.69 Å", "structure": {"cell_A": [[3.84, 3.84, 0.0], [-11.521, 11.521, 0.0], [0.0, 0.0, 57.6]], "symbols": "Si Si Si Si Si Si Si Si Si Si Si Si Si Si Si Si Si H H Si Si Si Si Si Si Si Si Si Si Si Si Si Si Si Si Si H H Si Si Si Si Si Si Si Si Si Si Si Si Si Si Si Si Si H H Si Si Si Si Si Si Si Si Si Si Si Si Si Si Si Si Si H H Si Si Si Si Si Si Si Si Si Si Si Si Si Si Si Si Si H H Si Si Si Si Si Si Si Si Si Si Si Si Si Si Si Si Si H H O O O O O O Bi Bi Mo Mo Bi Bi O O O O O O O O O O O O Bi Bi Mo Mo Bi Bi O O O O O O O O O O O O Bi Bi Mo Mo Bi Bi O O O O O O O O O O O O Bi Bi Mo Mo Bi Bi O O O O O O O O O O O O Bi Bi Mo Mo Bi Bi O O O O O O O O O O O O Bi Bi Mo Mo Bi Bi O O O O O O O O O O O O Bi Bi Mo Mo Bi Bi O O O O O O", "substrate_atoms": 114, "positions_from_the_learned_potential_A": [[-5.76, 9.9, 8.44], [-7.68, 9.58, 9.73], [-3.84, 11.5, 11.09], [-5.76, 7.68, 12.45], [-5.76, 9.6, 13.8], [-7.68, 9.6, 15.16], [-7.68, 7.68, 16.52], [-5.76, 7.68, 17.87], [-5.76, 9.6, 19.23], [-7.68, 9.6, 20.59], [-7.68, 7.68, 21.95], [-5.76, 7.68, 23.31], [-5.76, 9.6, 24.66], [-7.68, 9.6, 26.0], [-7.69, 7.72, 27.38], [-5.78, 7.7, 28.75], [-5.35, 9.58, 30.15], [-5.77, 11.37, 8.22], [-5.76, 9.34, 7.07], [-9.6, 9.9, 8.44], [-7.68, 13.42, 9.73], [-7.68, 11.5, 11.09], [-5.76, 11.52, 12.45], [-5.76, 13.44, 13.8], [-7.68, 13.44, 15.16], [-7.68, 11.52, 16.52], [-5.76, 11.52, 17.87], [-5.76, 13.44, 19.23], [-7.68, 13.44, 20.59], [-7.68, 11.52, 21.95], [-5.76, 11.52, 23.31], [-5.76, 13.44, 24.66], [-7.68, 13.41, 26.02], [-7.65, 11.48, 27.39], [-5.75, 11.48, 28.77], [-5.93, 13.41, 30.08], [-9.61, 11.37, 8.22], [-5.76, 13.18, 7.07], [-1.92, 6.06, 8.44], [-3.84, 5.74, 9.73], [0.0, 7.66, 11.09], [-1.92, 3.84, 12.45], [-1.92, 5.76, 13.8], [-3.84, 5.76, 15.16], [-0.0, 7.68, 16.52], [-1.92, 3.84, 17.87], [-1.92, 5.76, 19.23], [-3.84, 5.76, 20.59], [-3.84, 3.84, 21.95], [-1.92, 3.84, 23.31], [-1.92, 5.76, 24.66], [-3.84, 5.74, 26.03], [0.02, 7.65, 27.4], [-1.9, 3.8, 28.76], [-2.11, 5.71, 30.09], [-1.93, 7.53, 8.22], [-1.92, 5.5, 7.07], [-5.76, 6.06, 8.44], [-3.84, 9.58, 9.73], [-3.84, 7.66, 11.09], [-1.92, 7.68, 12.45], [-5.76, 5.76, 13.8], [-3.84, 9.6, 15.16], [-3.84, 7.68, 16.52], [-1.92, 7.68, 17.87], [-5.76, 5.76, 19.23], [-3.84, 9.6, 20.59], [-3.84, 7.68, 21.95], [-1.92, 7.68, 23.31], [-5.76, 5.76, 24.66], [-3.84, 9.61, 26.03], [-3.86, 7.67, 27.37], [-1.93, 7.62, 28.7], [-2.14, 9.57, 29.98], [-5.77, 7.53, 8.22], [-1.92, 9.34, 7.07], [1.92, 2.22, 8.44], [-0.0, 1.9, 9.73], [-7.68, 15.34, 11.09], [-9.6, 11.52, 12.45], [1.92, 1.92, 13.8], [0.0, 1.92, 15.16], [0.0, 0.0, 16.52], [-9.6, 11.52, 17.87], [-9.6, 13.44, 19.23], [0.0, 1.92, 20.59], [0.0, 0.0, 21.95], [-9.6, 11.52, 23.31], [1.92, 1.92, 24.66], [0.0, 1.94, 26.02], [3.83, 3.83, 27.34], [-9.61, 11.46, 28.67], [1.73, 1.88, 29.96], [1.91, 3.69, 8.22], [-9.6, 13.18, 7.07], [-1.92, 2.22, 8.44], [-0.0, 5.74, 9.73], [0.0, 3.82, 11.09], [1.92, 3.84, 12.45], [1.92, 5.76, 13.8], [0.0, 5.76, 15.16], [-0.0, 3.84, 16.52], [1.92, 3.84, 17.87], [-1.92, 1.92, 19.23], [0.0, 5.76, 20.59], [0.0, 3.84, 21.95], [1.92, 3.84, 23.31], [1.92, 5.76, 24.66], [-0.0, 5.77, 26.0], [0.0, 3.88, 27.37], [1.92, 3.85, 28.72], [-1.47, 1.88, 30.1], [-1.93, 3.69, 8.22], [1.92, 5.5, 7.07], [-0.86, 5.04, 50.53], [1.67, 1.83, 50.41], [-2.22, 9.44, 50.43], [-4.82, 12.42, 50.03], [-8.03, 11.27, 50.06], [-0.05, 7.62, 49.79], [-8.01, 13.38, 49.54], [-4.21, 5.89, 49.61], [-0.16, 5.89, 49.23], [-7.76, 9.74, 49.13], [-3.69, 9.94, 48.94], [0.16, 2.23, 48.95], [-6.14, 8.97, 48.98], [1.35, 4.97, 48.89], [-1.37, 5.67, 47.93], [-6.67, 11.56, 47.89], [2.12, 2.26, 47.83], [-5.51, 6.15, 47.85], [-3.64, 8.12, 47.73], [0.16, 0.41, 47.78], [-8.6, 9.72, 47.55], [-3.0, 3.41, 47.34], [-0.3, 3.34, 46.87], [-4.12, 11.07, 46.86], [2.08, 4.06, 46.52], [-5.53, 7.91, 46.47], [-5.74, 11.9, 46.43], [-1.87, 4.22, 46.32], [-1.93, 7.95, 46.28], [-9.65, 11.81, 46.25], [-2.82, 5.79, 45.9], [-6.68, 13.41, 45.89], [-6.39, 10.68, 45.32], [-0.27, 5.34, 45.24], [2.03, 2.35, 45.08], [-5.61, 6.22, 45.07], [-3.68, 8.14, 44.96], [0.12, 0.41, 44.95], [-2.21, 3.41, 44.77], [-8.34, 8.75, 44.67], [-8.55, 11.47, 44.04], [-0.82, 7.71, 43.96], [-7.73, 13.8, 43.75], [-3.85, 6.16, 43.73], [0.07, 6.11, 43.69], [-7.61, 9.94, 43.59], [-3.72, 9.88, 43.53], [0.09, 2.16, 43.52], [-6.01, 9.05, 43.29], [1.59, 5.15, 43.24], [-1.11, 5.34, 42.61], [-6.49, 11.51, 42.48], [2.06, 2.31, 42.31], [-5.58, 6.19, 42.3], [-3.66, 8.11, 42.22], [0.13, 0.39, 42.21], [-8.41, 9.59, 42.04], [-3.03, 3.42, 41.91], [-0.33, 3.24, 41.29], [-4.09, 10.98, 41.23], [2.0, 4.08, 41.0], [-5.64, 7.96, 40.99], [-5.7, 11.87, 40.94], [-1.86, 4.19, 40.84], [-1.93, 8.08, 40.8], [-9.65, 11.88, 40.77], [-2.75, 5.79, 40.57], [-6.64, 13.39, 40.49], [-6.43, 10.68, 39.85], [-0.29, 5.33, 39.76], [2.03, 2.33, 39.57], [-5.61, 6.22, 39.56], [-3.68, 8.14, 39.47], [0.12, 0.41, 39.46], [-2.21, 3.41, 39.28], [-8.34, 8.75, 39.18], [-8.55, 11.47, 38.55], [-0.82, 7.71, 38.47], [-7.73, 13.8, 38.26], [-3.85, 6.16, 38.24], [0.07, 6.11, 38.2], [-7.61, 9.94, 38.1], [-3.72, 9.88, 38.04], [0.09, 2.16, 38.03], [-6.01, 9.05, 37.8], [1.59, 5.15, 37.75], [-1.11, 5.34, 37.12], [-6.49, 11.51, 36.99], [2.05, 2.33, 36.79], [-5.58, 6.21, 36.79], [-3.63, 8.14, 36.72], [0.18, 0.42, 36.7], [-8.42, 9.54, 36.52], [-3.07, 3.48, 36.44], [-0.33, 3.3, 35.45], [-4.15, 10.97, 35.43], [2.05, 4.18, 35.57], [-5.6, 8.05, 35.56], [-5.77, 12.08, 35.47], [-1.95, 4.36, 35.42], [-1.98, 8.25, 35.24], [-9.7, 12.08, 35.2], [-2.75, 5.9, 35.06], [-6.74, 13.5, 35.02], [-6.42, 10.91, 34.14], [-0.36, 5.35, 33.87], [1.94, 2.5, 34.13], [-5.73, 6.36, 34.11], [-3.83, 8.38, 34.05], [-0.03, 0.74, 34.0], [-2.32, 3.43, 33.8], [-8.31, 9.04, 33.69], [-8.47, 11.81, 32.64], [-0.8, 7.97, 32.62], [-7.94, 13.88, 31.91], [-4.13, 6.21, 31.91], [0.16, 6.43, 32.6], [-7.57, 10.24, 32.63], [-3.88, 10.34, 33.31], [-0.03, 2.69, 33.26], [-5.95, 9.69, 31.7], [1.74, 5.8, 31.63], [-0.81, 5.72, 31.13], [-3.73, 9.48, 30.56], [0.14, 1.8, 30.54], [-8.41, 9.66, 31.02]], "relaxed_positions_A": [[-5.76, 9.9, 8.44], [-7.68, 9.58, 9.73], [-3.84, 11.5, 11.09], [-5.76, 7.68, 12.45], [-5.76, 9.6, 13.8], [-7.68, 9.6, 15.16], [-7.68, 7.68, 16.52], [-5.76, 7.68, 17.87], [-5.76, 9.6, 19.23], [-7.68, 9.6, 20.59], [-7.68, 7.68, 21.95], [-5.76, 7.68, 23.31], [-5.76, 9.6, 24.66], [-7.69, 9.6, 26.0], [-7.69, 7.72, 27.38], [-5.77, 7.73, 28.73], [-5.35, 9.6, 30.15], [-5.77, 11.37, 8.22], [-5.76, 9.34, 7.07], [-9.6, 9.9, 8.44], [-7.68, 13.42, 9.73], [-7.68, 11.5, 11.09], [-5.76, 11.52, 12.45], [-5.76, 13.44, 13.8], [-7.68, 13.44, 15.16], [-7.68, 11.52, 16.52], [-5.76, 11.52, 17.87], [-5.76, 13.44, 19.23], [-7.68, 13.44, 20.59], [-7.68, 11.52, 21.95], [-5.76, 11.52, 23.31], [-5.76, 13.44, 24.66], [-7.68, 13.41, 26.02], [-7.67, 11.49, 27.39], [-5.76, 11.49, 28.77], [-5.87, 13.4, 30.1], [-9.61, 11.37, 8.22], [-5.76, 13.18, 7.07], [-1.92, 6.06, 8.44], [-3.84, 5.74, 9.73], [0.0, 7.66, 11.09], [-1.92, 3.84, 12.45], [-1.92, 5.76, 13.8], [-3.84, 5.76, 15.16], [0.0, 7.68, 16.52], [-1.92, 3.84, 17.87], [-1.92, 5.76, 19.23], [-3.84, 5.76, 20.59], [-3.84, 3.84, 21.95], [-1.92, 3.84, 23.31], [-1.92, 5.76, 24.66], [-3.84, 5.74, 26.03], [0.01, 7.65, 27.4], [-1.91, 3.81, 28.76], [-2.04, 5.68, 30.15], [-1.93, 7.53, 8.22], [-1.92, 5.5, 7.07], [-5.76, 6.06, 8.44], [-3.84, 9.58, 9.73], [-3.84, 7.66, 11.09], [-1.92, 7.68, 12.45], [-5.76, 5.76, 13.8], [-3.84, 9.6, 15.16], [-3.84, 7.68, 16.52], [-1.92, 7.68, 17.87], [-5.76, 5.76, 19.23], [-3.84, 9.6, 20.59], [-3.84, 7.68, 21.95], [-1.92, 7.68, 23.31], [-5.76, 5.76, 24.66], [-3.83, 9.6, 26.04], [-3.83, 7.65, 27.38], [-1.91, 7.6, 28.75], [-2.14, 9.6, 29.94], [-5.77, 7.53, 8.22], [-1.92, 9.34, 7.07], [1.92, 2.22, 8.44], [-0.0, 1.9, 9.73], [-7.68, 15.34, 11.09], [-9.6, 11.52, 12.45], [1.92, 1.92, 13.8], [0.0, 1.92, 15.16], [0.0, 0.0, 16.52], [-9.6, 11.52, 17.87], [-9.6, 13.44, 19.23], [0.0, 1.92, 20.59], [0.0, 0.0, 21.95], [-9.6, 11.52, 23.31], [1.92, 1.92, 24.66], [0.01, 1.94, 26.03], [3.83, 3.82, 27.34], [-9.62, 11.46, 28.7], [1.73, 1.92, 29.92], [1.91, 3.69, 8.22], [-9.6, 13.18, 7.07], [-1.92, 2.22, 8.44], [-0.0, 5.74, 9.73], [0.0, 3.82, 11.09], [1.92, 3.84, 12.45], [1.92, 5.76, 13.8], [0.0, 5.76, 15.16], [0.0, 3.84, 16.52], [1.92, 3.84, 17.87], [-1.92, 1.92, 19.23], [0.0, 5.76, 20.59], [0.0, 3.84, 21.95], [1.92, 3.84, 23.31], [1.92, 5.76, 24.66], [-0.0, 5.77, 26.0], [-0.01, 3.89, 27.37], [1.92, 3.89, 28.71], [-1.47, 1.92, 30.12], [-1.93, 3.69, 8.22], [1.92, 5.5, 7.07], [-0.8, 5.2, 50.46], [1.73, 1.99, 50.34], [-2.15, 9.6, 50.36], [-4.75, 12.58, 49.96], [-7.97, 11.42, 49.99], [0.01, 7.78, 49.73], [-7.95, 13.54, 49.47], [-4.15, 6.04, 49.54], [-0.1, 6.05, 49.16], [-7.7, 9.9, 49.06], [-3.63, 10.1, 48.87], [0.22, 2.39, 48.88], [-6.08, 9.13, 48.91], [1.41, 5.13, 48.82], [-1.31, 5.83, 47.86], [-6.61, 11.72, 47.82], [2.18, 2.42, 47.77], [-5.45, 6.31, 47.78], [-3.58, 8.28, 47.66], [0.22, 0.57, 47.71], [-8.54, 9.88, 47.48], [-2.94, 3.56, 47.27], [-0.23, 3.5, 46.8], [-4.06, 11.23, 46.79], [2.14, 4.22, 46.45], [-5.47, 8.06, 46.41], [-5.68, 12.05, 46.36], [-1.81, 4.38, 46.25], [-1.87, 8.1, 46.21], [-9.59, 11.97, 46.18], [-2.76, 5.95, 45.83], [-6.61, 13.57, 45.82], [-6.33, 10.84, 45.25], [-0.21, 5.5, 45.17], [2.1, 2.51, 45.01], [-5.54, 6.37, 45.01], [-3.62, 8.3, 44.89], [0.18, 0.57, 44.88], [-2.14, 3.57, 44.7], [-8.28, 8.91, 44.6], [-8.49, 11.63, 43.97], [-0.76, 7.87, 43.89], [-7.67, 13.96, 43.68], [-3.79, 6.32, 43.66], [0.13, 6.27, 43.62], [-7.55, 10.1, 43.52], [-3.66, 10.04, 43.46], [0.15, 2.32, 43.45], [-5.95, 9.21, 43.22], [1.65, 5.31, 43.17], [-1.05, 5.5, 42.54], [-6.43, 11.67, 42.41], [2.12, 2.47, 42.24], [-5.52, 6.35, 42.24], [-3.6, 8.27, 42.15], [0.19, 0.55, 42.14], [-8.34, 9.75, 41.97], [-2.97, 3.57, 41.84], [-0.27, 3.4, 41.22], [-4.03, 11.13, 41.16], [2.06, 4.24, 40.93], [-5.57, 8.12, 40.92], [-5.64, 12.02, 40.87], [-1.8, 4.35, 40.77], [-1.87, 8.24, 40.73], [-9.59, 12.03, 40.71], [-2.69, 5.95, 40.5], [-6.58, 13.55, 40.42], [-6.37, 10.83, 39.78], [-0.22, 5.49, 39.69], [2.1, 2.49, 39.5], [-5.55, 6.38, 39.49], [-3.62, 8.3, 39.4], [0.18, 0.57, 39.39], [-2.14, 3.57, 39.21], [-8.28, 8.91, 39.11], [-8.49, 11.63, 38.48], [-0.76, 7.87, 38.4], [-7.67, 13.96, 38.19], [-3.79, 6.32, 38.17], [0.13, 6.27, 38.13], [-7.55, 10.1, 38.03], [-3.66, 10.04, 37.97], [0.15, 2.32, 37.96], [-5.95, 9.21, 37.73], [1.65, 5.31, 37.68], [-1.05, 5.5, 37.06], [-6.43, 11.67, 36.92], [2.12, 2.48, 36.74], [-5.51, 6.37, 36.74], [-3.56, 8.29, 36.66], [0.23, 0.56, 36.64], [-8.38, 9.67, 36.5], [-3.0, 3.62, 36.46], [-0.4, 3.26, 35.42], [-4.21, 10.95, 35.38], [2.11, 4.31, 35.51], [-5.52, 8.19, 35.5], [-5.73, 12.25, 35.37], [-1.92, 4.56, 35.39], [-1.91, 8.35, 35.18], [-9.66, 12.15, 35.12], [-2.68, 6.14, 35.05], [-6.59, 13.75, 34.86], [-6.6, 11.13, 34.13], [-0.31, 5.37, 33.94], [1.94, 2.62, 34.02], [-5.71, 6.49, 34.04], [-3.77, 8.46, 34.0], [0.01, 0.81, 33.95], [-2.6, 3.71, 33.82], [-8.17, 9.02, 33.7], [-8.54, 11.84, 32.47], [-0.93, 7.91, 32.4], [-7.95, 13.91, 31.86], [-4.13, 6.16, 31.88], [0.18, 6.47, 32.65], [-7.54, 10.32, 32.65], [-3.84, 10.44, 33.27], [-0.05, 2.8, 33.28], [-5.92, 9.72, 31.7], [1.75, 5.84, 31.64], [-0.78, 5.55, 31.18], [-3.71, 9.51, 30.52], [0.15, 1.84, 30.54], [-8.35, 9.55, 31.01]], "largest_force_eV_per_A": 0.103}, "notes_on_the_results": {"warnings": ["Alone, the slab of Si has states deep in its gap, as a face that isn't fully reconstructed does. Its bare levels, the dipole and the work may therefore be far from a real surface's, and so may the line-up where the crystals hardly bond.", "Bi₂MoO₆'s bare levels, and so the dipole, are those of its partly filled plane, and may be far from a real surface's. So may the line-up, where the crystals hardly bond.", "The joined cell has rearranged, moving an atom of O in Bi₂MoO₆ by 1.4 Å, and another search could end elsewhere.", "The crystals have begun to react or mix, and the values include that. These atoms have lost at least half of their shortest bonds to their own crystal, and are bonded to the other: 2 Bi of Bi₂MoO₆ (from O to Si) and 2 O of Bi₂MoO₆ (from Bi to Si).", "Alone, the slab of Bi₂MoO₆ has rearranged, moving an atom of O by 2.6 Å. Its bare levels are that slab's, and the work is measured against it."]}, "run_times": ["structure search with the learned potential PET-MAD and D3 (240 atoms): 988 s on 16 vCPUs (AMD EPYC).", "r²SCAN+rVV10 potentials and edges of a bulk crystal in our DFT code, 2 runs (2 to 36 atoms): 5 to 11 s each on 16 vCPUs (AMD EPYC, Intel Xeon).", "HSE06 band edges of a bulk crystal in our DFT code (2 atoms): 6 s on 16 vCPUs (Intel Xeon).", "HSE06 band edges of a bulk crystal in our DFT code (36 atoms): 47 s on 60 vCPUs (AMD EPYC).", "r²SCAN+rVV10 relaxation of a slab in our DFT code, 7 runs (114 to 240 atoms): 212 to 3,014 s each on 16 vCPUs (AMD EPYC).", "r²SCAN+rVV10 single point of a slab in our DFT code, 7 runs (114 to 240 atoms): 29 to 455 s each on 16 vCPUs (AMD EPYC)."]}